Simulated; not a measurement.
{"reaction": "Ru(EtCp)2 + HI → Ru(EtCp)I + EtCpH", "what": "Protolysis in the gas: the I of HI takes the place of EtCp on Ru, and that leaves with its H.", "abbreviations": {"EtCpH": "1-ethylcyclopentadiene, C7H10", "EtCp": "ethylcyclopentadienyl, C7H9"}, "about": "One reaction of two uncharged molecules in the gas. The first is a precursor for atomic layer or chemical vapour deposition, a fragment of one or the product of its earlier exchanges, and the other a co-reactant, etchant, by-product or radical that it may meet. Such reactions run where doses overlap, and are only analogues of those on a surface. The reaction was listed by rule, so the same pair may react faster in another way, and its molecules may never have been made. Each is taken as a monomer, though some, such as BH3 and many of Al's, dimerise. Formulas show which atoms are joined, and no multiple bonds.", "method": {"program": "PySCF 2.15.1, in Gaussian basis sets with density fitting. Elements beyond Kr have scalar-relativistic core potentials, and lighter ones no relativity.", "search": "The learned potential OrbMol-v2 searched each molecule's shapes, conformers and spins. It sought the path from random guesses with the bonds half made, and by drawing the free molecules together, and followed each saddle down on both sides. Isomers of one complex are taken to interconvert freely.", "structures": "The lowest few forms of each molecule and the lowest path's saddles were relaxed in ωB97X-D3(BJ), in def2-TZVP with def2-SVP on C and H. So were that path's intermediates, and the reactants' complex and the deepest one where the potential binds them by over 34 kJ/mol, in one whole spin. That functional also gave the harmonic vibrations (by finite differences), the dipoles, the Mayer bond orders and the Hirshfeld charges, whose free atoms are spherical, spin-restricted Hartree–Fock ones.", "energies": "Single points on those structures in def2-TZVPD, with no counterpoise correction. ωB97M-V is the main method, and each molecule has the spin that is lowest in it. Open shells are unrestricted, and so is a singlet saddle, pair's complex or molecule with a partly filled d shell, where ωB97X-D3(BJ) finds that lower. Those states were tested for stability only in that functional, from which the others start. The d⁰ molecules of Cr, Ru and Os were tested too, unless a doubt says otherwise, but are taken as open shells only where all four functionals prefer that by 8 kJ/mol or more, since exact exchange favours it. Other singlet molecules are restricted and untested. r²SCAN has no exact exchange, and usually puts barriers too low. Spin–orbit coupling is left out, but for the levels of free O, OH and halogen atoms, which are from separate first-order PBE0 runs in our DFT code.", "thermal_terms": "Ideal gases at 1 bar, of rigid rotors with unscaled harmonic vibrations, each in one conformer. The entropy of modes under about 100 cm⁻¹ is damped by Grimme's formula. All the methods share these terms.", "rates": "Transition-state theory from the free reactants over each saddle, with Eckart's tunnelling. That is in series with their meeting, as hard spheres 5 Å across, and with the products' parting, by detailed balance with such a meeting (or for a single product, with its falling apart at kT/h). They're forward rates, in the limit of high pressure, with any complex in a steady state. An error of 10 kJ/mol changes one eightfold at 300 °C. The shared entropies' error can be tenfold too, and isn't in the spread."}, "known_errors": ["Against measurements on small molecules, ωB97M-V missed three of our five marks. Its reaction enthalpies are off by 7 kJ/mol on average (8%) in 27 cases with no transition metal, which passed, and by 20 (24%) in 14 with one, which missed. Its 16 rates of abstraction are off threefold on average, which passed. Its 12 other rates are off twentyfold, and their changes between like cases by 106%, which missed. The worst are its only two of transition metals: Ti(NMe2)4 with NH3 is ten million times too slow, for no known reason, and Fe(CO)4 with H2, which changes spin, 20,000 times too fast. Its 20 activation energies are off by 7 kJ/mol (42%), which missed. In that order CCSD(T), which lacks that Ti case, is off by 6%, 16%, elevenfold, eightfold and 21%. Four more cases have no calculated rate. Nearly all the rates are of silanes and germanes, and none is of Mo, W, Ru, Rh or Ir, nor of an exchange between centres, a silylation, an addition to an oxo or a transfer of O.", "In 47 random cases with a rate, most of them small, a separate search from other random starts gave one over ten times higher in 1 (2%), by 300,000 times, and over ten times lower in 2.", "DFT refines only the potential's lowest saddle for a stage, unless that fails. "], "molecules": {"Ru(EtCp)2": {"spin": "singlet", "reacting_bonds": ["Ru–C 2.16 Å, order 0.49; summed over that group's 5 donor atoms, 2.42"], "charges_e": ["Ru +0.30"], "dipole_D": 0.2, "symmetry_number": 2}, "HI": {"spin": "singlet", "reacting_bonds": ["H–I 1.61 Å, order 0.99"], "dipole_D": 0.51, "symmetry_number": 1}, "Ru(EtCp)I": {"spin": "singlet", "reacting_bonds": ["Ru–I 2.56 Å, order 0.96"], "charges_e": ["Ru +0.27"], "dipole_D": 4.67, "symmetry_number": 1}, "EtCpH": {"spin": "singlet", "reacting_bonds": ["H–C 1.11 Å, order 0.92"], "dipole_D": 0.76, "symmetry_number": 1}}, "reaction_enthalpy_at_298_K_kJ_mol": {"ωB97M-V": 174.2, "PW6B95-D3(BJ)": 168.4, "PBE0-D3(BJ)": 165.3, "r²SCAN-D4": 161.6, "range": "12.6 kJ/mol, 8% of their mean size", "signs": "agree"}, "of_which_zero_point_kJ_mol": 8.4, "reaction_entropy_at_298_K_J_mol_K": 76.9, "ωB97M-V_reaction_free_energy_at_1_bar_kJ_mol": {"100 °C": 145.6, "200 °C": 138.3, "300 °C": 131.2, "400 °C": 124.3}, "paths": [{"whole_spin": "singlet", "tries": 248, "path": "The lowest found. A lower one may exist.", "stages": [{"saddle_between": "the reactants' complex and the products' complex, by descents on the potential, whose saddle is like this one", "imaginary_mode_cm-1": "301i", "enthalpy_over_the_free_reactants_at_298_K_kJ_mol": {"ωB97M-V": 107.4, "PW6B95-D3(BJ)": 97.4, "PBE0-D3(BJ)": 92.7, "r²SCAN-D4": 85.5, "range": "21.9 kJ/mol, 23% of their mean size", "signs": "agree"}, "of_which_zero_point_kJ_mol": 12.7, "entropy_at_298_K_J_mol_K": -147.2, "parting": ["Ru–C 2.16 Å, order 0.50; summed over that group's 5 donor atoms, 2.04", "H–I 2.53 Å, order 0.13"], "forming": ["Ru–I 3.70 Å, order 0.19", "H–C 1.14 Å, order 0.79"], "charge_on_the_first_reactants_atoms_e": 0.55, "structure_Å": "Ru 0.00 0.00 0.00; C 0.78 1.54 3.58; H 1.30 2.36 4.09; H -0.02 1.96 2.95; H 0.28 0.92 4.35; C 1.75 0.71 2.75; H 2.47 0.19 3.42; H 2.36 1.35 2.10; C 1.08 -0.34 1.90; C -0.24 -0.82 2.04; H -0.99 -0.44 2.73; C -0.48 -1.83 1.04; H -1.43 -2.35 0.90; C 0.71 -2.00 0.29; H 0.86 -2.69 -0.54; C 1.66 -1.03 0.78; H 2.68 -0.90 0.41; C 0.74 4.00 0.77; H 1.29 3.29 1.39; H 1.42 4.39 0.00; H 0.45 4.85 1.41; C -0.50 3.36 0.15; H -1.23 3.05 0.92; H -1.04 4.10 -0.48; C -0.22 2.17 -0.71; C -1.31 1.41 -1.42; H -1.98 2.02 -2.06; C -0.56 0.29 -2.08; H -1.03 -0.49 -2.69; C 0.82 0.50 -1.94; H 1.61 -0.10 -2.39; C 1.02 1.65 -1.09; H 1.99 2.03 -0.77; I -3.23 0.88 1.58; H -2.02 1.01 -0.63"}], "lowest_complexes_found": [{"what": "the products' complex", "enthalpy_over_the_free_reactants_at_298_K_kJ_mol": {"ωB97M-V": 8.7, "PW6B95-D3(BJ)": 4.2, "PBE0-D3(BJ)": -4.7, "r²SCAN-D4": -6.4, "range": "15.1 kJ/mol, of values near zero", "signs": "differ"}, "entropy_at_298_K_J_mol_K": -151.6, "parting": ["Ru–C 2.12 Å, order 0.56; summed over that group's 5 donor atoms, 2.30", "H–I 2.70 Å, order 0.00"], "forming": ["Ru–I 2.69 Å, order 0.80", "H–C 1.09 Å, order 0.94"], "charge_on_the_first_reactants_atoms_e": 0.26}]}], "rates": {"°C": [100, 200, 300, 400], "log10_rate_constant_cm3_per_molecule_and_s": {"ωB97M-V": [-30.0, -25.9, -23.7, -22.2], "PW6B95-D3(BJ)": [-29.2, -24.9, -22.8, -21.4], "PBE0-D3(BJ)": [-28.7, -24.4, -22.4, -21.0], "r²SCAN-D4": [-28.2, -23.7, -21.7, -20.5], "range": [1.8, 2.2, 2.0, 1.7]}, "ωB97M-V_log10_chance_per_collision": [-20.4, -16.3, -14.2, -12.7], "ωB97M-V_limited_at_300_°C_by": "a saddle", "ωB97M-V_tunnelling_factor_at_the_highest_saddle": [1.0, 1.0, 1.0, 1.0]}, "run_times": ["search over shapes, conformers and spins, with the learned potential OrbMol-v2 (33 atoms): 310 s on 16 vCPUs (AMD EPYC).", "ωB97X-D3(BJ) relaxations and vibrations, and single points in four functionals, in PySCF, 2 runs (18 to 33 atoms): 2,713 to 4,807 s each on 16 vCPUs (AMD EPYC).", "search over shapes, conformers and spins, with the learned potential OrbMol-v2, 3 runs (2 to 18 atoms): 7 to 91 s each on 4 vCPUs (AMD EPYC, Intel Xeon).", "ωB97X-D3(BJ) relaxations and vibrations, and single points in four functionals, in PySCF, 2 runs (2 to 17 atoms): 11 to 633 s each on 4 vCPUs (AMD EPYC).", "search for a reaction's path, with the learned potential OrbMol-v2, 2 runs (35 atoms): 2,306 to 2,918 s each on 16 vCPUs (AMD EPYC).", "ωB97X-D3(BJ) saddle search and vibrations, and single points in four functionals, in PySCF (35 atoms): 7,380 s on 16 vCPUs (AMD EPYC).", "ωB97X-D3(BJ) relaxation of a complex, its vibrations, and single points in four functionals, in PySCF (35 atoms): 7,870 s on 16 vCPUs (AMD EPYC)."]}